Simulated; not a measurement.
{"material": "amorphous Al₇₃Si₂₀Ti₇ oxide", "family": "silicate, aluminate and oxynitride glasses", "design": {"Al": 73, "Mg": 0, "Sr": 0, "La": 0, "Y": 0, "Sc": 0, "Ta": 0, "Ti": 7, "nitrogen": 0}, "nominal_atomic_percent": {"Al": 27.7, "Si": 7.59, "Ti": 2.66, "O": 62.05}, "method": "One small cell of this glass, which a learned potential quenched from the melt. r²SCAN in the DFT code relaxed the atoms without spin, in a cell whose volume the potential had set, and HSE06 was run on the result. A gap lies between a cell's highest filled and lowest empty levels at Γ, so tail and defect states count. The formation energy is from the elements' crystals and O₂ and N₂ molecules, with no correction. The quench is many orders of magnitude faster than any real melt's, and the glass has no hydrogen or pores, so a deposited film may be denser or lighter. This composition may crystallise or unmix when it is really melted.", "check_against_measurements": "None of these values has been checked against measurements.", "atoms_in_the_cell": {"Al": 22, "O": 49, "Si": 6, "Ti": 2}, "shows_crystalline_order": false, "formation_energy_ev_per_atom": -3.083, "r2scan_gap_ev": 3.388, "hse06_gap_ev": 4.718, "relaxation": {"converged": true, "steps": 10, "energy_change_ev": -0.094, "largest_force_left_ev_per_angstrom": 0.031}, "structure_from_the_learned_potential": {"cubic_cell_side_angstrom": 9.862, "positions_angstrom": {"Al": [[2.757, 2.599, 0.812], [9.317, 1.174, 7.479], [6.525, 4.131, 4.256], [4.715, 0.383, 1.391], [5.797, 3.585, 7.049], [8.255, 5.187, 1.399], [0.708, 6.064, 9.55], [8.463, 3.403, 9.114], [5.885, 6.571, 2.095], [8.23, 7.933, 8.291], [4.778, 8.894, 4.306], [1.254, 5.952, 6.678], [2.987, 4.248, 8.636], [7.837, 5.673, 6.051], [4.017, 4.659, 2.077], [7.39, 2.101, 2.192], [2.714, 0.837, 8.598], [4.594, 2.104, 3.596], [1.259, 5.996, 2.662], [9.414, 3.416, 5.877], [9.223, 0.562, 4.301], [0.245, 3.141, 2.842]], "O": [[9.758, 4.862, 2.445], [1.367, 7.798, 6.47], [1.097, 0.511, 7.875], [0.934, 3.327, 4.575], [3.221, 8.265, 4.592], [4.147, 2.821, 2.068], [3.155, 4.378, 0.521], [2.42, 2.614, 8.795], [4.508, 6.798, 8.795], [8.285, 1.442, 9.078], [0.911, 9.666, 4.548], [1.833, 5.549, 8.315], [4.164, 6.406, 1.668], [1.581, 6.699, 1.067], [4.587, 4.387, 7.995], [6.149, 4.834, 5.849], [8.158, 9.246, 3.592], [9.187, 5.04, 9.71], [9.062, 9.182, 7.36], [1.347, 2.492, 1.751], [7.876, 7.076, 5.083], [7.283, 6.597, 7.658], [6.318, 2.504, 3.551], [7.793, 6.705, 2.42], [0.992, 7.048, 3.993], [9.045, 1.572, 5.741], [2.278, 8.628, 8.917], [7.641, 8.729, 9.712], [8.192, 4.158, 4.785], [9.481, 2.993, 7.658], [0.056, 7.442, 8.674], [5.638, 4.986, 2.994], [6.038, 0.3, 8.336], [7.858, 3.409, 1.118], [4.555, 0.406, 3.167], [2.589, 4.864, 3.23], [5.918, 7.85, 3.413], [6.992, 3.984, 8.298], [6.46, 0.953, 1.087], [3.74, 0.597, 7.254], [2.455, 5.042, 5.859], [8.915, 1.834, 3.047], [3.414, 0.962, 0.402], [6.598, 5.797, 0.564], [3.645, 2.953, 4.751], [4.697, 8.629, 0.839], [5.601, 9.39, 5.736], [5.812, 2.034, 6.394], [9.542, 5.267, 6.477]], "Si": [[2.454, 4.008, 4.661], [1.65, 8.28, 4.795], [7.591, 7.767, 3.698], [0.905, 8.698, 7.879], [5.286, 0.583, 6.894], [7.121, 0.359, 9.51]], "Ti": [[3.463, 7.505, 0.224], [5.966, 5.704, 8.718]]}}, "structure_relaxed_by_dft": {"cubic_cell_side_angstrom": 9.862, "positions_angstrom": {"Al": [[2.739, 2.643, 0.776], [9.324, 1.165, 7.48], [6.521, 4.09, 4.287], [4.667, 0.421, 1.354], [5.826, 3.583, 7.073], [8.272, 5.167, 1.418], [0.717, 6.088, 9.578], [8.494, 3.4, 9.116], [5.888, 6.534, 2.127], [8.22, 7.962, 8.28], [4.764, 8.891, 4.29], [1.259, 5.962, 6.671], [3.01, 4.319, 8.629], [7.845, 5.667, 6.049], [4.004, 4.666, 2.071], [7.392, 2.08, 2.194], [2.722, 0.964, 8.522], [4.571, 2.098, 3.569], [1.248, 5.988, 2.696], [9.428, 3.405, 5.878], [9.219, 0.553, 4.305], [0.268, 3.126, 2.832]], "O": [[9.75, 4.849, 2.476], [1.362, 7.804, 6.479], [1.096, 0.489, 7.956], [0.95, 3.314, 4.574], [3.209, 8.257, 4.586], [4.122, 2.82, 2.049], [3.152, 4.405, 0.515], [2.408, 2.698, 8.744], [4.543, 6.764, 8.843], [8.258, 1.444, 9.051], [0.911, 9.668, 4.552], [1.827, 5.588, 8.32], [4.176, 6.415, 1.696], [1.574, 6.693, 1.111], [4.631, 4.373, 8.041], [6.146, 4.83, 5.864], [8.158, 9.234, 3.578], [9.211, 5.034, 9.736], [9.075, 9.183, 7.338], [1.308, 2.506, 1.672], [7.877, 7.074, 5.08], [7.295, 6.608, 7.658], [6.308, 2.469, 3.557], [7.782, 6.677, 2.433], [0.97, 7.029, 4.039], [9.038, 1.569, 5.747], [2.291, 8.5, 8.9], [7.629, 8.745, 9.71], [8.188, 4.145, 4.803], [9.518, 2.975, 7.665], [0.021, 7.455, 8.704], [5.643, 4.954, 3.013], [6.011, 0.276, 8.311], [7.868, 3.396, 1.129], [4.519, 0.403, 3.136], [2.581, 4.85, 3.241], [5.917, 7.841, 3.41], [7.038, 4.003, 8.292], [6.431, 0.97, 1.059], [3.721, 0.64, 7.181], [2.468, 5.007, 5.898], [8.926, 1.824, 3.044], [3.401, 1.015, 0.328], [6.596, 5.76, 0.575], [3.666, 2.953, 4.754], [4.662, 8.658, 0.824], [5.609, 9.413, 5.699], [5.848, 2.037, 6.408], [9.553, 5.262, 6.471]], "Si": [[2.461, 4.003, 4.671], [1.637, 8.28, 4.806], [7.586, 7.761, 3.7], [0.917, 8.679, 7.918], [5.28, 0.594, 6.869], [7.097, 0.371, 9.488]], "Ti": [[3.467, 7.506, 0.233], [6.002, 5.701, 8.725]]}}, "run_times": ["a learned potential's quench at 7 K/ps in LAMMPS, 4 melts to a run, 4 runs (398 to 403 atoms): 3,760 to 4,014 s each on 4 vCPUs (AMD EPYC, Intel Xeon).", "a learned potential's quench of 6 small cells in LAMMPS (79 atoms): 216 s on 4 vCPUs (Intel Xeon).", "r²SCAN relaxation, 6 runs (79 atoms): 18 to 37 s each on 16 vCPUs (AMD EPYC).", "r²SCAN single point, 6 runs (79 atoms): 6 to 11 s each on 16 vCPUs (AMD EPYC, Intel Xeon).", "HSE06 single point, 6 runs (79 atoms): 13 to 31 s each on 16 vCPUs (AMD EPYC, Intel Xeon)."]}